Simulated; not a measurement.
{"property": "nucleation of a metal on a surface: a small cluster, flat against heaped", "metal": "Nb", "atoms": 6, "substrate": "bare ZrN(100)", "series": ["Nb clusters on bare ZrN(100), by the number of atoms", "Clusters of 6 atoms on bare ZrN(100), by the metal", "Clusters of 6 Nb atoms, by the substrate"], "slab": "The slab was cut from the bulk crystal, with 4 atomic layers. The lowest 2 are held at the bulk's places. Its cell has 104 atoms. ", "method": "Plane-wave PAW DFT, with a dipole correction, a 3×3 k-mesh and 0.15 eV of Gaussian smearing, from which the energies are extrapolated to none. r²SCAN+rVV10 (cutoff 510 eV) chose the structures. RPBE (510 eV) and PBEsol (510 eV) relaxed those again wherever they give a value, with no wider search. All are on r²SCAN+rVV10's lattice. In the DFT code each final energy had a search for lower electronic states with collinear spins, which doesn't try every magnetic order. There is no spin–orbit, zero-point or thermal term, and no vibrations were calculated. The free atom is in each method's lowest state, which needn't be the real atom's.", "search": "The learned potentials PET-MAD-S v1.6.0 and PET-OMat-S v1.0.0 (with D3) and a third one relaxed 490 random, grown and altered starts, and any that split or came within 4.3 Å of its periodic image was dropped. r²SCAN+rVV10 at 450 eV on a 2×2 k-mesh shifted off Γ began to relax 22 of their low structures, and went on with 5, of which 2 had the full settings. A potential also chose some of the relaxations' steps, but every structure here ends on DFT's own forces (at most 0.06 eV/Å, or 0.08 in the other relaxed methods).", "definitions": "A cluster is heaped if an atom sits on top of others, or stands over 1.2 Å above one and clearly further from the slab, so an upright one counts. Any other is called flat, and can be tilted, puckered or even three-dimensional. Either may be a saddle. One under which a bond of the slab has parted counts apart, as reacted. Reactions, alloying and defects weren't searched for. But for their difference, the energies are of the lower of flat and heaped, and a positive binding is a gain.", "known_errors": "This method missed our own marks against measurements. In r²SCAN+rVV10, dimers' binding on metals had a median error of 47% (0.09 eV; always guessing the measured median gives 34%), too strong in 6 of 14, with the right sign in 10 of 11 changes over 0.1 eV. Lone atoms' binding, nearly all on metals, had a median error of 26% (0.53 eV; always guessing the measured median gives 15%), too strong in 21 of 26, with the right sign in 48 of 62 changes over 0.1 eV. Whether the flat cluster of six is the lower gave the observed wetting in 50 of 59 pairs, and wrongly said 'wets' in 9 and 'does not wet' in 0, while guessing that metals alone are wetted gets 50. No nitride, silica or passivated face was among these. A search of twice the effort from another seed, on 25 random pairs of this sort, ended over 0.1 eV lower for 8 of 129 structures and as much higher for 1 (by at most 1.2 eV, or 11% of that one's binding against free atoms). It found 6 forms that the first hadn't, and missed 3. With a denser mesh (and a metal one layer thicker) or a wider sheet, the binding per atom of 12 clusters of four against free atoms moved by at most 0.09 eV (2%). Heaped less flat moved by at most 0.11 eV (10% of its mean size), but for one case whose new search missed the lowest heap, by 2.0 eV.", "doubts": ["Some of these results are doubtful; see the notes after them."], "energies_eV": {"heaped less flat, for the whole cluster (positive if flat is lower)": {"r²SCAN+rVV10": 1.05, "RPBE": 0.93, "PBEsol": 1.13}, "binding per atom, against lone adatoms": {"r²SCAN+rVV10": 1.63, "RPBE": 1.66, "PBEsol": 1.84}, "binding of the last atom, against a lone adatom": {"r²SCAN+rVV10": 2.37, "RPBE": 2.42, "PBEsol": 2.72}, "energy per atom over the bulk metal": {"r²SCAN+rVV10": 1.25, "RPBE": 1.31, "PBEsol": 1.31}, "binding per atom, against free atoms": {"r²SCAN+rVV10": 5.51, "RPBE": 5.08, "PBEsol": 6.4}, "binding against two clusters, of 4 and 2 atoms": {"r²SCAN+rVV10": 1.71, "RPBE": 1.57, "PBEsol": 1.71}, "binding against two clusters, of 3 and 3 atoms": {"r²SCAN+rVV10": 3.27, "RPBE": 3.31, "PBEsol": 3.62}}, "agreement_on_the_sign": {"heaped less flat, for the whole cluster (positive if flat is lower)": "all 3 methods agree", "binding per atom, against lone adatoms": "all 3 methods agree"}, "structures_in_r²SCAN+rVV10": {"surface_cell_ang": [[11.67, 0.0], [0.0, 11.67]], "flat": {"shape": "planar", "raised_atoms": 0, "distances_between_neighbours_ang": [2.45, 2.45, 2.59, 2.84, 2.84, 2.89, 2.89, 3.35, 3.36], "each_atom's_nearest_in_the_slab_ang": ["N 2.24", "N 2.09", "N 2.13", "N 2.13", "N 2.24", "N 2.09"], "heights_over_the_clean_slab's_highest_atom_but_H_ang": [2.09, 1.96, 1.94, 1.94, 2.09, 1.96], "largest_move_of_a_slab_atom_but_H_ang": 0.16, "bader_charge_e": 0.21, "atoms'_Hirshfeld_moments_muB": [0.8, 0.2, 0.4, 0.4, 0.8, 0.2], "moment_of_the_cell_muB": 2.5, "work_function_eV": 3.66, "binding_within_the_cluster_lifted_off_and_frozen_eV": 14.93, "binding_of_that_frozen_cluster_to_the_slab_eV": 18.11, "distance_to_its_periodic_image_ang": 5.1, "atoms_from_its_middle_ang": ["Nb 2.30 1.68 0.09", "Nb 0.49 3.32 -0.04", "Nb -0.95 0.88 -0.06", "Nb 0.95 -0.88 -0.06", "Nb -2.30 -1.68 0.09", "Nb -0.49 -3.33 -0.04"], "nearest_slab_atoms_ang": ["N -0.43 -3.59 -2.11", "N 0.43 3.59 -2.11", "N 1.36 -0.93 -2.15", "N -1.36 0.93 -2.15", "N 3.12 1.78 -1.99", "N -3.12 -1.78 -1.99", "Zr -0.88 -1.33 -2.17", "Zr 0.88 1.33 -2.17", "Zr -2.73 -4.08 -2.00", "Zr 2.73 4.08 -2.00", "Zr 1.88 -3.19 -2.03", "Zr -1.88 3.19 -2.03", "Zr 0.00 -5.83 -1.99", "Zr 3.64 -0.48 -2.00", "Zr -3.64 0.48 -2.00"]}, "heaped": {"shape": "three-dimensional", "raised_atoms": 1, "distances_between_neighbours_ang": [2.45, 2.46, 2.49, 2.66, 2.66, 3.01, 3.1, 3.15, 3.39], "each_atom's_nearest_in_the_slab_ang": ["N 2.11", "Zr 3.15", "N 2.08", "N 2.12", "N 2.10", "N 2.05"], "heights_over_the_clean_slab's_highest_atom_but_H_ang": [2.0, 3.13, 1.93, 1.99, 1.99, 1.96], "largest_move_of_a_slab_atom_but_H_ang": 0.2, "bader_charge_e": 0.09, "atoms'_Hirshfeld_moments_muB": [0.5, 0.1, 0.3, 0.5, 0.5, 0.7], "moment_of_the_cell_muB": 3.1, "work_function_eV": 3.46, "binding_within_the_cluster_lifted_off_and_frozen_eV": 14.55, "binding_of_that_frozen_cluster_to_the_slab_eV": 17.44, "distance_to_its_periodic_image_ang": 4.9, "atoms_from_its_middle_ang": ["Nb -2.36 -1.25 -0.17", "Nb -0.22 -0.82 0.96", "Nb -0.45 1.55 -0.24", "Nb 1.90 -0.33 -0.18", "Nb 0.21 -2.99 -0.18", "Nb 0.92 3.84 -0.21"], "nearest_slab_atoms_ang": ["N 1.09 4.13 -2.23", "N -0.67 1.45 -2.30", "N 0.22 -3.04 -2.27", "N -2.46 -1.23 -2.27", "N 2.04 -0.37 -2.29", "Zr 1.69 1.91 -2.22", "Zr -1.22 3.74 -2.21", "Zr -0.22 -0.80 -2.19", "Zr 0.65 -5.28 -2.12", "Zr -2.08 -3.55 -2.18", "Zr 2.53 -2.64 -2.17", "Zr -3.01 1.05 -2.18", "Zr -4.72 -1.71 -2.21", "Zr 4.31 0.09 -2.22", "Zr 3.39 4.59 -2.22"]}}, "lone_adatom": {"binding_against_the_free_atom_eV": {"r²SCAN+rVV10": 3.87, "RPBE": 3.42, "PBEsol": 4.56}, "in_r²SCAN+rVV10": {"each_atom's_nearest_in_the_slab_ang": ["N 1.97"], "heights_over_the_clean_slab's_highest_atom_but_H_ang": [1.82], "largest_move_of_a_slab_atom_but_H_ang": 0.15, "bader_charge_e": -0.22, "atoms'_Hirshfeld_moments_muB": [0.0], "moment_of_the_cell_muB": 0.0, "work_function_eV": 2.49}}, "free_atom's_unpaired_electrons": {"r²SCAN+rVV10": 5.0, "RPBE": 5.0, "PBEsol": 5.0}, "bulk_metal_cohesive_energy_eV": {"r²SCAN+rVV10": 6.76, "RPBE": 6.39, "PBEsol": 7.7}, "clean_slab_in_r²SCAN+rVV10": {"work_function_eV": 2.29}, "other_runs": "Those of the lone adatom, the clean slab and the other references are in this pair's record of two atoms, and each smaller cluster's in its own.", "notes_on_the_results": {"doubts": ["The program questioned the state or energy of the heaped cluster in r²SCAN+rVV10 (reoriented_spins) and the free atom in PBEsol (fractionally_occupied_shell)."]}, "run_times": ["relaxations with a learned potential, and not DFT, 5 runs (110 atoms): 2 to 25 s each on one shared H100.", "search for a cluster's structures on the learned potential PET-MAD-S v1.6.0 (110 atoms): 579 s on 8 vCPUs (AMD EPYC).", "search for a cluster's structures on the learned potential PET-OMat-S v1.0.0 (110 atoms): 358 s on 8 vCPUs (AMD EPYC).", "r²SCAN+rVV10 points of a first look at a cluster, in the DFT code, 9 runs (110 atoms): 11 to 18 s each on one H100.", "r²SCAN+rVV10 points of a first look at a cluster (first steps chosen on PET-MAD-S v1.6.0, corrected to them), in the DFT code, 7 runs (110 atoms): 20 to 29 s each on one H100.", "r²SCAN+rVV10 points of a first look at a cluster (first steps chosen on PET-OMat-S v1.0.0, corrected to them), in the DFT code, 6 runs (110 atoms): 18 to 23 s each on one H100.", "r²SCAN+rVV10 points that relax a cluster (first steps chosen on PET-MAD-S v1.6.0, corrected to them), in the DFT code, 2 runs (110 atoms): 21 to 29 s each on one H100.", "r²SCAN+rVV10 points that relax a cluster (first steps chosen on PET-OMat-S v1.0.0, corrected to them), in the DFT code, 2 runs (110 atoms): 15 to 23 s each on one H100.", "r²SCAN+rVV10 points that relax a cluster, with the search for lower states (first steps chosen on PET-MAD-S v1.6.0, corrected to them), in the DFT code (110 atoms): 230 s on one H100.", "r²SCAN+rVV10 points that relax a cluster, with the search for lower states (first steps chosen on PET-OMat-S v1.0.0, corrected to them), in the DFT code (110 atoms): 264 s on one H100.", "RPBE points that relax a cluster, with the search for lower states (first steps chosen on PET-MAD-S v1.6.0, corrected to them), in the DFT code (110 atoms): 79 s on one H100.", "PBEsol points that relax a cluster, with the search for lower states (first steps chosen on PET-MAD-S v1.6.0, corrected to them), in the DFT code (110 atoms): 72 s on one H100.", "r²SCAN+rVV10 single points of a cluster lifted off its slab, with the search for lower states, in the DFT code, 2 runs (6 atoms): 38 to 44 s each on one H100.", "RPBE points that relax a cluster, with the search for lower states (first steps chosen on PET-OMat-S v1.0.0, corrected to them), in the DFT code (110 atoms): 76 s on one H100.", "PBEsol points that relax a cluster, with the search for lower states (first steps chosen on PET-OMat-S v1.0.0, corrected to them), in the DFT code (110 atoms): 73 s on one H100."]}